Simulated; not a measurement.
{"property": "energy of slip along a plane", "host": "InSb", "host_structure": "zinc-blende", "slip": "slip by 1/6[1 1 -2] on (1 1 1), in the glide set", "condition": "−2% of biaxial strain", "series": ["The slip by 1/6[1 1 -2] on (1 1 1), in the glide set in zinc-blende InSb, by biaxial strain"], "definition": "It's the generalised stacking-fault energy: the excess over the perfect crystal, for each unit of area, as the crystal above a plane slips on that below. Its highest value is the unstable fault energy, and isn't a dislocation's Peierls barrier. On the straight path the atoms and the cell relax only along the normal. No atom relaxes along the vector, and the plane keeps its smallest cell, so a lower route may exist. The strain lies in the fault's plane, and the crystal is free along the normal.", "method": "r²SCAN, with plane waves and PAW, in a leaning periodic cell of 12 atoms with no vacuum, and one slip plane in its 23 Å. The learned potential PET-MAD mapped 99 shifts, up to 0.9 Å to either side of the straight path, in the unstrained neutral crystal. It found no route over 4% lower, and r²SCAN's top fell by under 2% when it was shaken and freed sideways. The plane waves faded out smoothly about a cutoff of 360 eV, with Gaussian smearing of 0.05 eV, and energies are taken to zero width. It was relaxed on 6×6×1 k-points, and its energy is on 10×10×1. The DFT code's search for lower electronic states ran on each final structure, and included magnetic ones. HSE06, PBEsol and LDA repeated the highest points and the end as single points on r²SCAN's structures, at 300, 300 and 300 eV. The structures were scaled by 0.995 for PBEsol and 0.984 for LDA, which brings the pure host to that functional's own volume. HSE06 took the coarser mesh, and its energies add r²SCAN's change from that to the finer one. There is no spin–orbit coupling, and no vibration or temperature. Neighbours are listed out to 3.46 Å, or to 1.22 times the nearest one's distance if that is more.", "known_errors": "The energy of slip hasn't been checked against measurements. Cells half as long again moved six curves' tops by 0.3% on average. A search on a wider grid, with about four times the points, found no lower unbroken path for any of 20 curves drawn at random. The effect of strain or of carriers hasn't been checked against measurements.", "doubts": ["Some of these results are doubtful; see the notes after them."], "geometry_r2SCAN": {"vector_in_the_printed_cells_ang": [2.271, 1.311, 0.0], "its_length_ang": 2.623, "gap_between_the_atomic_planes_ang": 0.998}, "straight_path": {"highest_energy_mJ_per_m2": {"r2SCAN": 969, "HSE06": 991, "PBEsol": 935, "LDA": 992}, "its_share_of_the_vector": 0.5, "steepest_slope_r2SCAN_GPa": 12.27, "curve_r2SCAN": {"share_of_the_vector": [0.1, 0.2, 0.3, 0.4, 0.5, 0.6, 0.7, 0.8, 0.9, 1.0], "energy_mJ_per_m2": [164, 476, 748, 913, 969, 924, 765, 497, 190], "restoring_stress_GPa": [10.75, 11.93, 8.34, 4.13, 0.22, -3.78, -8.25, -11.74, -10.61, 0.0], "expansion_along_the_normal_ang": [0.05, 0.15, 0.28, 0.35, 0.37, 0.35, 0.26, 0.16, 0.06, 0.01], "gap_on_the_mesh_eV": [0.66, 0.22, 0.0, 0.0, 0.0, 0.0, 0.0, 0.21, 0.56, 0.84], "shortest_distance_across_the_plane_ang": ["Sb–In 2.72", "Sb–In 2.68", "Sb–In 2.68", "Sb–In 2.68", "Sb–In 2.68", "Sb–In 2.68", "Sb–In 2.67", "Sb–In 2.68", "Sb–In 2.72", "Sb–In 2.81"]}, "at_the_highest_point_r2SCAN": {"on_the_coarser_mesh_mJ_per_m2": 965, "nearest_inequivalent_atoms": [{"element": "Sb", "height_ang": -4.51, "neighbours_ang": "3 In at 2.805, 1 In at 2.832", "bader_charge_e": -0.52}, {"element": "In", "height_ang": -3.52, "neighbours_ang": "4 Sb at 2.805", "bader_charge_e": 0.56}, {"element": "Sb", "height_ang": -0.71, "neighbours_ang": "2 In at 2.678, 1 In at 2.806", "bader_charge_e": -0.57}, {"element": "In", "height_ang": 0.71, "neighbours_ang": "2 Sb at 2.678, 1 Sb at 2.805", "bader_charge_e": 0.52}, {"element": "Sb", "height_ang": 3.51, "neighbours_ang": "4 In at 2.808", "bader_charge_e": -0.52}, {"element": "In", "height_ang": 4.52, "neighbours_ang": "3 Sb at 2.809, 1 Sb at 2.827", "bader_charge_e": 0.54}], "cell_ang": [[4.543, 0.0, 0.0], [2.271, 3.934, 0.0], [1.136, 0.656, 23.352]], "atoms_ang": ["In 2.271 1.311 0.429", "Sb 2.271 1.311 3.258", "In 4.543 2.623 4.260", "Sb 4.543 2.623 7.092", "In 6.814 3.934 8.086", "Sb 6.814 3.934 10.892", "In 3.407 1.967 12.311", "Sb 3.407 1.967 15.116", "In 5.678 3.278 16.123", "Sb 5.678 3.278 18.950", "In 1.136 0.656 19.953", "Sb 1.136 0.656 22.780"]}}, "perfect_crystal_r2SCAN": {"space_group": "F-43m (216)", "unstrained_cell_to_which_the_indices_refer": {"a_ang": 6.555, "b_ang": 6.555, "c_ang": 6.555, "alpha": 90.0, "beta": 90.0, "gamma": 90.0}, "bulk_modulus_at_fixed_shape_and_sites_GPa": 43, "unstrained_gap_eV": 0.03, "stress_xx_yy_zz_GPa_tension_positive": [-2.0, -2.0, 0.0], "atoms": [{"element": "In", "neighbours_ang": "3 Sb at 2.806, 1 Sb at 2.832", "bader_charge_e": 0.54}, {"element": "Sb", "neighbours_ang": "3 In at 2.806, 1 In at 2.832", "bader_charge_e": -0.54}]}, "notes_on_the_results": {"doubts": ["In HSE06 the DFT code warned of gap_may_close and small_band_overlap. That is a numerical caution on a cell with little or no gap, and not a finding."]}, "run_times": ["r²SCAN relaxation of the perfect crystal, in the DFT code (2 atoms): 9 s on 8 vCPUs (AMD EPYC).", "a search of paths of slip on the learned potential PET-MAD (6 atoms): 18 s on 16 vCPUs (AMD EPYC).", "r²SCAN single points of the perfect crystal, in the DFT code (12 atoms): 51 s on 8 vCPUs (AMD EPYC).", "r²SCAN relaxations and single points along a slip, in the DFT code, 2 runs (12 atoms): 50 to 429 s each on 16 vCPUs (AMD EPYC, Intel Xeon 6975P-C).", "HSE06 single points on r²SCAN's structures, in the DFT code (12 atoms): 165 s on 16 vCPUs (AMD EPYC).", "PBEsol search for the perfect crystal's volume, in the DFT code (2 atoms): 16 s on 8 vCPUs (Intel Xeon).", "PBEsol single points on r²SCAN's structures, in the DFT code (12 atoms): 55 s on 16 vCPUs (Intel Xeon).", "LDA search for the perfect crystal's volume, in the DFT code (2 atoms): 14 s on 8 vCPUs (Intel Xeon).", "LDA single points on r²SCAN's structures, in the DFT code (12 atoms): 31 s on 16 vCPUs (Intel Xeon)."]}